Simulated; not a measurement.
{"series": "Adsorption of the compounds SiX4 on 4H-SiC(0001), with one OH on each top Si atom", "what_changes": "the ligands", "about": "These values are gathered from the members' own records, and the series may have further members that aren't given here. A pair of members is compared in the methods that have both. The methods disagree on it if two put it in opposite orders, each by more than any stated margin, and it's otherwise too close to tell if one is within that margin. Signs are counted likewise. A percentage is null where the mean size is within the margin. Agreement between methods doesn't show that they're right.", "quantities": [{"quantity": "adsorption energy, in eV", "methods_and_checks": ["Plane-wave PAW DFT, with one adsorbate in a periodic slab's cell. A learned potential proposed the poses, r²SCAN+rVV10 relaxed the best, and the other functionals took its lowest structure, which they relaxed again on metals and left as it was elsewhere, so another form may be lower in them. Each value is for the lowest structure found in which the adsorbate stays whole, counted from the clean slab and the free adsorbate, and is negative for binding. A member that reacted in every start, or in effect in its lowest structure, is missing. Reactions weren't searched for and no barrier was calculated, so a member with no remark on a lower product may be only metastable too. Members can also differ in their cell, as each one's coverage shows, and unlike surfaces in their slab's thickness and in how fully they're ended."], "members": [{"member": "SiH4", "note": "1.0 per nm²; no bond to the surface; its class is unchecked against measurements", "r²SCAN+rVV10": -0.2, "rev-vdW-DF2": -0.18, "RPBE-D3": -0.2, "HSE06-D3": -0.24, "ωB97M-V": -0.23}, {"member": "SiF4", "note": "1.0 per nm²; hydrogen-bonded; its class is unchecked against measurements", "r²SCAN+rVV10": -0.33, "rev-vdW-DF2": -0.23, "RPBE-D3": -0.23, "HSE06-D3": -0.29, "ωB97M-V": -0.31}, {"member": "SiCl4", "note": "1.0 per nm²; no bond to the surface; its class is unchecked against measurements", "r²SCAN+rVV10": -0.38, "rev-vdW-DF2": -0.32, "RPBE-D3": -0.35, "HSE06-D3": -0.44, "ωB97M-V": -0.42}, {"member": "SiMe4", "note": "1.0 per nm²; no bond to the surface; its class is unchecked against measurements", "r²SCAN+rVV10": -0.35, "rev-vdW-DF2": -0.31, "RPBE-D3": -0.37, "HSE06-D3": -0.4, "ωB97M-V": -0.39}, {"member": "Si(OEt)4", "note": "0.6 per nm²; hydrogen-bonded; its class is unchecked against measurements", "r²SCAN+rVV10": -0.93, "rev-vdW-DF2": -0.79, "RPBE-D3": -0.79, "HSE06-D3": -0.88, "ωB97M-V": -1.0}], "agreement": {"margin": 0.05, "all methods": {"on_each_member's_sign": {"agree": 5, "disagree": 0}, "on_each_pair's_order": {"agree": 6, "disagree": 0, "too_close_to_tell": 4}}, "rev-vdW-DF2 against r²SCAN+rVV10": {"on_each_member's_sign": {"agree": 5, "disagree": 0}, "on_each_pair's_order": {"agree": 6, "disagree": 0, "too_close_to_tell": 4}, "mean_difference": 0.072, "mean_absolute_difference_as_percent_of_the_mean_size": 16.4, "mean_absolute_difference_in_changes_between_members_as_percent_of_their_mean_size": 19.9}, "RPBE-D3 against r²SCAN+rVV10": {"on_each_member's_sign": {"agree": 5, "disagree": 0}, "on_each_pair's_order": {"agree": 6, "disagree": 0, "too_close_to_tell": 4}, "mean_difference": 0.05, "mean_absolute_difference_as_percent_of_the_mean_size": 13.2, "mean_absolute_difference_in_changes_between_members_as_percent_of_their_mean_size": 27.8}, "HSE06-D3 against r²SCAN+rVV10": {"on_each_member's_sign": {"agree": 5, "disagree": 0}, "on_each_pair's_order": {"agree": 6, "disagree": 0, "too_close_to_tell": 4}, "mean_difference": -0.012, "mean_absolute_difference_as_percent_of_the_mean_size": 11.0, "mean_absolute_difference_in_changes_between_members_as_percent_of_their_mean_size": 20.5}, "ωB97M-V against r²SCAN+rVV10": {"on_each_member's_sign": {"agree": 5, "disagree": 0}, "on_each_pair's_order": {"agree": 7, "disagree": 0, "too_close_to_tell": 3}, "mean_difference": -0.032, "mean_absolute_difference_as_percent_of_the_mean_size": 9.1, "mean_absolute_difference_in_changes_between_members_as_percent_of_their_mean_size": 12.6}}}]}